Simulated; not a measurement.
{"property": "nucleation of a metal on a surface: a small cluster, flat against heaped", "metal": "Ru", "atoms": 5, "substrate": "monolayer 1T-SnS₂", "series": ["Ru clusters on monolayer 1T-SnS₂, by the number of atoms", "Clusters of 5 atoms on monolayer 1T-SnS₂, by the metal", "Clusters of 5 Ru atoms, by the substrate"], "slab": "It's one free-standing layer. Its cell has 48 atoms.", "method": "Plane-wave PAW DFT, with a dipole correction, a 2×2 k-mesh and 0.03 eV of Gaussian smearing, from which the energies are extrapolated to none. r²SCAN+rVV10 (cutoff 450 eV) chose the structures. PBEsol (420 eV) and rev-vdW-DF2 (420 eV) relaxed those again wherever they give a value, with no wider search. Each of these has its own lattice constant. In the DFT code each final energy had a search for lower electronic states with collinear spins, which doesn't try every magnetic order. There is no spin–orbit, zero-point or thermal term, and no vibrations were calculated. The free atom is in each method's lowest state, which needn't be the real atom's.", "search": "The learned potentials PET-MAD-S v1.6.0 and PET-OMat-S v1.0.0 (with D3) and a third one relaxed 470 random, grown and altered starts, and any that split or came within 4.3 Å of its periodic image was dropped. r²SCAN+rVV10 at 450 eV on a 1×1 k-mesh shifted off Γ began to relax 27 of their low structures, and went on with 7, of which 3 had the full settings. A potential also chose some of the relaxations' steps, but every structure here ends on DFT's own forces (at most 0.06 eV/Å, or 0.08 in the other relaxed methods).", "definitions": "A cluster is heaped if an atom sits on top of others, or stands over 1.2 Å above one and clearly further from the slab, so an upright one counts. Any other is called flat, and can be tilted, puckered or even three-dimensional. Either may be a saddle. One under which a bond of the slab has parted counts apart, as reacted. Reactions, alloying and defects weren't searched for. But for their difference, the energies are of the lower of flat and heaped, and a positive binding is a gain.", "known_errors": "This method missed our own marks against measurements. In r²SCAN+rVV10, dimers' binding on metals had a median error of 47% (0.09 eV; always guessing the measured median gives 34%), too strong in 6 of 14, with the right sign in 10 of 11 changes over 0.1 eV. Lone atoms' binding, nearly all on metals, had a median error of 26% (0.53 eV; always guessing the measured median gives 15%), too strong in 21 of 26, with the right sign in 48 of 62 changes over 0.1 eV. Whether the flat cluster of six is the lower gave the observed wetting in 50 of 59 pairs, and wrongly said 'wets' in 9 and 'does not wet' in 0, while guessing that metals alone are wetted gets 50. No nitride, silica or passivated face was among these. A search of twice the effort from another seed, on 25 random pairs of this sort, ended over 0.1 eV lower for 8 of 129 structures and as much higher for 1 (by at most 1.2 eV, or 11% of that one's binding against free atoms). It found 6 forms that the first hadn't, and missed 3. With a denser mesh (and a metal one layer thicker) or a wider sheet, the binding per atom of 12 clusters of four against free atoms moved by at most 0.09 eV (2%). Heaped less flat moved by at most 0.11 eV (10% of its mean size), but for one case whose new search missed the lowest heap, by 2.0 eV.", "doubts": ["Some of these results are doubtful; see the notes after them."], "note": "Its flat form's atoms differ in height by 1.8 Å, so that form isn't a level layer.", "energies_eV": {"binding per atom, against lone adatoms": {"r²SCAN+rVV10": -0.12, "rev-vdW-DF2": -0.3}, "binding of the last atom, against a lone adatom": {"r²SCAN+rVV10": -1.81, "rev-vdW-DF2": -1.8}, "energy per atom over the bulk metal": {"r²SCAN+rVV10": 1.99, "rev-vdW-DF2": 1.8}, "binding per atom, against free atoms": {"r²SCAN+rVV10": 4.68, "rev-vdW-DF2": 5.36}}, "agreement_on_the_sign": {"binding per atom, against lone adatoms": "all 2 methods agree"}, "changes_of_form": ["In rev-vdW-DF2 the flat cluster reacted with the surface.", "In PBEsol the heaped cluster reacted with the surface."], "reacted_over_the_lowest_intact_in_r²SCAN+rVV10_eV": -3.78, "structures_in_r²SCAN+rVV10": {"surface_cell_ang": [[14.62, 0.0], [7.31, 12.66]], "flat": {"shape": "three-dimensional", "raised_atoms": 0, "distances_between_neighbours_ang": [2.3, 2.39, 2.43, 2.53, 2.76, 2.91], "each_atom's_nearest_in_the_slab_ang": ["S 2.18, S 2.28", "S 2.26", "S 2.15, S 2.29", "S 2.20, S 2.29, S 2.31, Sn 2.53", "S 2.22"], "heights_over_the_clean_slab's_highest_atom_but_H_ang": [1.11, 1.47, 1.35, 0.14, 1.89], "largest_move_of_a_slab_atom_but_H_ang": 0.91, "bader_charge_e": 1.26, "atoms'_Hirshfeld_moments_muB": [0.4, 1.2, 0.7, 0.0, 1.7], "moment_of_the_cell_muB": 4.0, "highest_filled_and_lowest_empty_level_on_the_mesh_from_the_vacuum_eV": [-4.79, -4.63], "binding_within_the_cluster_lifted_off_and_frozen_eV": 11.83, "binding_of_that_frozen_cluster_to_the_slab_eV": 9.78, "distance_to_its_periodic_image_ang": 10.5, "atoms_from_its_middle_ang": ["Ru -0.68 1.39 -0.08", "Ru 1.58 1.20 0.28", "Ru -0.47 -1.50 0.16", "Ru 1.94 -0.92 -1.05", "Ru -2.37 -0.16 0.70"], "nearest_slab_atoms_ang": ["S -0.09 -0.17 -1.49", "S -3.40 -0.12 -1.27", "S 2.08 2.80 -1.23", "S -1.92 3.12 -0.90", "S 2.03 -3.21 -1.05", "S -1.45 -2.99 -1.29", "S 4.05 0.00 -1.06", "Sn 2.15 -1.14 -3.56", "Sn 0.36 1.94 -3.21"]}, "heaped": {"shape": "three-dimensional", "raised_atoms": 1, "distances_between_neighbours_ang": [2.43, 2.53, 2.6, 2.63, 2.66, 2.66, 2.73, 3.11], "each_atom's_nearest_in_the_slab_ang": ["S 2.21, S 2.29, S 2.29, Sn 2.53", "S 2.19, S 2.39", "S 2.20, S 2.27, S 2.28", "S 2.23, S 2.34, S 2.56", "S 2.74"], "heights_over_the_clean_slab's_highest_atom_but_H_ang": [0.23, 1.47, 0.19, 1.33, 2.36], "largest_move_of_a_slab_atom_but_H_ang": 0.87, "bader_charge_e": 1.14, "atoms'_Hirshfeld_moments_muB": [0.1, 0.1, 0.1, -0.3, 2.2], "moment_of_the_cell_muB": 2.0, "highest_filled_and_lowest_empty_level_on_the_mesh_from_the_vacuum_eV": [-4.82, -4.56], "binding_within_the_cluster_lifted_off_and_frozen_eV": 12.77, "binding_of_that_frozen_cluster_to_the_slab_eV": 10.61, "distance_to_its_periodic_image_ang": 11.3, "atoms_from_its_middle_ang": ["Ru -1.67 -0.93 -0.88", "Ru 0.51 -1.74 0.35", "Ru -0.18 1.80 -0.93", "Ru 1.81 0.58 0.21", "Ru -0.48 0.29 1.25"], "nearest_slab_atoms_ang": ["S 0.41 -0.29 -1.28", "S -2.00 3.15 -0.94", "S 1.84 2.87 -0.92", "S -3.76 -0.01 -0.95", "S -1.80 -3.22 -0.93", "S 3.48 -0.04 -1.31", "S 1.70 -3.09 -1.21", "Sn -1.90 -1.07 -3.40", "Sn -0.12 2.05 -3.45"]}, "reacted": {"shape": "three-dimensional", "distances_between_neighbours_ang": [2.62, 2.69, 2.69, 2.98, 2.98, 2.98, 2.98], "each_atom's_nearest_in_the_slab_ang": ["S 2.26, S 2.26, S 2.31", "S 2.44, S 2.48, Sn 2.51, Sn 2.51, Sn 2.60, S 2.62", "S 2.33, S 2.34, S 2.40", "S 2.19, S 2.28, S 2.47", "S 2.19, S 2.28, S 2.47"], "heights_over_the_clean_slab's_highest_atom_but_H_ang": [1.77, -1.81, -0.19, -0.17, -0.17], "slab_bonds_parted": {"S–Sn": 5}, "largest_move_of_a_slab_atom_but_H_ang": 1.15, "bader_charge_e": 1.19, "atoms'_Hirshfeld_moments_muB": [1.3, 0.1, 0.2, 0.0, 0.0], "moment_of_the_cell_muB": 2.0, "highest_filled_and_lowest_empty_level_on_the_mesh_from_the_vacuum_eV": [-5.39, -5.02], "distance_to_its_periodic_image_ang": 11.2, "atoms_from_its_middle_ang": ["Ru -0.37 -0.21 1.88", "Ru 1.78 1.03 -1.70", "Ru -1.87 -1.08 -0.07", "Ru 1.10 -1.36 -0.06", "Ru -0.63 1.63 -0.06"], "nearest_slab_atoms_ang": ["S -0.39 -2.37 1.19", "S -2.25 0.85 1.19", "S 1.34 0.78 0.69", "S -3.87 -2.23 0.59", "S 3.44 -2.00 0.40", "S -0.01 3.98 0.40", "S 3.68 2.13 -2.85", "Sn 3.96 -0.01 -1.00", "Sn 1.97 3.43 -1.00", "Sn -0.41 -0.23 -2.33", "S 1.81 -0.94 -3.42", "S 0.09 2.04 -3.42", "Sn -1.80 3.01 -1.96", "Sn 1.71 -3.06 -1.96", "Sn -1.92 -3.13 -1.81", "Sn -3.67 -0.10 -1.81"]}}, "lone_adatom": {"binding_against_the_free_atom_eV": {"r²SCAN+rVV10": 4.8, "PBEsol": 6.16, "rev-vdW-DF2": 5.66}, "in_r²SCAN+rVV10": {"each_atom's_nearest_in_the_slab_ang": ["S 2.22, S 2.25, S 2.25, Sn 2.47"], "heights_over_the_clean_slab's_highest_atom_but_H_ang": [0.15], "largest_move_of_a_slab_atom_but_H_ang": 0.85, "bader_charge_e": 0.35, "atoms'_Hirshfeld_moments_muB": [0.0], "moment_of_the_cell_muB": 0.0, "highest_filled_and_lowest_empty_level_on_the_mesh_from_the_vacuum_eV": [-5.67, -5.18]}}, "free_atom's_unpaired_electrons": {"r²SCAN+rVV10": 4.0, "PBEsol": 4.0, "rev-vdW-DF2": 4.0, "HSE06+D3(BJ)": 4.0}, "bulk_metal_cohesive_energy_eV": {"r²SCAN+rVV10": 6.67, "PBEsol": 7.77, "rev-vdW-DF2": 7.16}, "clean_slab_in_r²SCAN+rVV10": {"band_edges_from_the_vacuum_on_a_3x3_mesh_through_Gamma_eV": [-7.12, -5.16]}, "other_runs": "Those of the lone adatom, the clean slab and the other references are in this pair's record of two atoms, and each smaller cluster's in its own.", "notes_on_the_results": {"doubts": ["With 2 Ru, a flat structure that was about 3.6 eV lower on the rough settings didn't keep that form as it was relaxed further. So the flat one that is left lies high, and the energies that would rest on it are left out.", "With 3 Ru, a heaped structure that was about 1.5 eV lower on the rough settings didn't keep that form as it was relaxed further. So the heaped one that is left lies high, and the energies that would rest on it are left out.", "With 5 Ru, a flat structure that was about 1.2 eV lower on the rough settings didn't keep that form as it was relaxed further. So the flat one that is left lies high, and the energies that would rest on it are left out.", "With 2, 3, 4 and 5 Ru a reacted structure lies lower in r²SCAN+rVV10, so the intact ones that the energies use are only metastable.", "The program questioned the state or energy of the flat cluster of 4 in HSE06+D3(BJ) (excitonic_instability) and the heaped cluster of 4 in HSE06+D3(BJ) (dispersion_reference_change)."]}, "run_times": ["relaxations with a learned potential, and not DFT, 5 runs (53 atoms): 1 to 29 s each on one shared H100.", "search for a cluster's structures on the learned potential PET-MAD-S v1.6.0 (53 atoms): 204 s on 8 vCPUs (Intel Xeon).", "search for a cluster's structures on the learned potential PET-OMat-S v1.0.0 (53 atoms): 203 s on 8 vCPUs (Intel Xeon).", "r²SCAN+rVV10 points of a first look at a cluster, in the DFT code, 11 runs (53 atoms): 288 to 1,232 s each on 8 vCPUs (AMD EPYC, AMD EPYC 9755, Intel Xeon).", "r²SCAN+rVV10 points of a first look at a cluster (first steps chosen on PET-OMat-S v1.0.0, corrected to them), in the DFT code, 9 runs (53 atoms): 196 to 1,015 s each on 8 vCPUs (AMD EPYC, AMD EPYC 9755, Intel Xeon).", "r²SCAN+rVV10 points of a first look at a cluster (first steps chosen on PET-MAD-S v1.6.0, corrected to them), in the DFT code, 7 runs (53 atoms): 198 to 767 s each on 8 vCPUs (AMD EPYC, Intel Xeon).", "r²SCAN+rVV10 points that relax a cluster, in the DFT code, 2 runs (53 atoms): 275 to 2,332 s each on 8 vCPUs (Intel Xeon).", "r²SCAN+rVV10 points that relax a cluster (first steps chosen on PET-OMat-S v1.0.0, corrected to them), in the DFT code, 2 runs (53 atoms): 300 to 450 s each on 8 vCPUs (AMD EPYC 9755, Intel Xeon).", "r²SCAN+rVV10 points that relax a cluster (first steps chosen on PET-MAD-S v1.6.0, corrected to them), in the DFT code, 3 runs (53 atoms): 256 to 465 s each on 8 vCPUs (AMD EPYC, AMD EPYC 9755).", "r²SCAN+rVV10 points that relax a cluster, with the search for lower states (first steps chosen on PET-OMat-S v1.0.0, corrected to them), in the DFT code (53 atoms): 587 s on 16 vCPUs (AMD EPYC).", "r²SCAN+rVV10 points that relax a cluster, with the search for lower states (first steps chosen on PET-MAD-S v1.6.0, corrected to them), in the DFT code (53 atoms): 631 s on 16 vCPUs (Intel Xeon).", "r²SCAN+rVV10 points that relax a cluster, with the search for lower states, in the DFT code (53 atoms): 696 s on 16 vCPUs (Intel Xeon).", "PBEsol points that relax a cluster, with the search for lower states (first steps chosen on PET-OMat-S v1.0.0, corrected to them), in the DFT code (53 atoms): 505 s on 16 vCPUs (AMD EPYC).", "PBEsol points that relax a cluster, with the search for lower states, in the DFT code, 2 runs (53 atoms): 201 to 219 s each on 16 vCPUs (AMD EPYC, Intel Xeon).", "rev-vdW-DF2 points that relax a cluster, with the search for lower states (first steps chosen on PET-OMat-S v1.0.0, corrected to them), in the DFT code (53 atoms): 586 s on 16 vCPUs (AMD EPYC).", "r²SCAN+rVV10 single points of a cluster lifted off its slab, with the search for lower states, in the DFT code, 2 runs (5 atoms): 299 to 551 s each on 8 vCPUs (AMD EPYC).", "PBEsol points that relax a cluster, with the search for lower states (first steps chosen on PET-MAD-S v1.6.0, corrected to them), in the DFT code (53 atoms): 789 s on 16 vCPUs (AMD EPYC 9755).", "rev-vdW-DF2 points that relax a cluster, with the search for lower states (first steps chosen on PET-MAD-S v1.6.0, corrected to them), in the DFT code (53 atoms): 144 s on 16 vCPUs (AMD EPYC)."]}